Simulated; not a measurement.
{"formula": "Sc10Al3Sb3", "space_group": "P-62m", "property": "magnetic ground state among collinear orders", "method": {"name": "r²SCAN", "program": "dft", "known_error": "On metals with no moment on V to Ni or in an f shell in our tests, it told rightly whether a magnet has a net moment or is an antiferromagnet in 4 of 7, gave moments to 7 of 18 that have no magnetic order, and made weak magnets' moments several times too large. Its competing phases and elements may have used any of our builds. Put on one zero, their energies agreed within 0.13 meV per atom in nine of ten, but about one magnetic run in fifty ended in another state."}, "notes": ["The moments are spins alone, and a site's is that within a sphere whose radius is about 0.4 of its atom's shortest bond.", "A label such as Sc2 counts that element's sites, in the structure's order.", "The values with spin–orbit coupling rest on a further run, with no atom moved and the spins started along c. All the others leave it out."], "caution": "Some of these results are doubtful; see the notes after them.", "values": {"magnetic_order": "ferromagnetic", "kind_of_order_is_decided_in_this_method": false, "net_moment_μB_per_formula_unit": 0.86, "magnetisation_T": 0.028, "site_moments_μB": {"Sc2": 0.11, "Sc3": 0.04}, "spin_polarisation_at_fermi_level_percent": -11, "with_spin_orbit": {"sizes_of_spin_moments_μB": {"Sc": {"from": 0.01, "to": 0.16}}, "net_spin_moment_μB_per_formula_unit": 1.26}, "without_it_on_the_same_k_points": {"sizes_of_spin_moments_μB": {"Sc": {"from": 0.01, "to": 0.16}}, "net_spin_moment_μB_per_formula_unit": 1.26}, "list_of_orders": [{"order": "parallel spins", "energy_meV_per_magnetic_atom": -2.6}, {"order": "no moments", "energy_meV_per_magnetic_atom": 0}]}, "structure": {"cell": {"a": 8.3, "c": 6}, "sites": [["Sc", "3f", 0.2375, 0, 0], ["Sc", "3g", 0.7637, 0, 0.5], ["Sc", "4h", "1/3", "2/3", 0.2406], ["Al", "3f", 0.6053, 0, 0], ["Sb", "3g", 0.3979, 0, 0.5]], "relaxed_in": "r²SCAN", "starting_structure": "a guess, made by putting other elements into another crystal's structure, and relaxing or resizing it with learned potentials"}, "ground_state": {"method": "r²SCAN", "program": "dft", "energy_above_hull_meV_per_atom": 13}, "notes_on_the_results": {"notes": ["By their coarse meshes of k-points, the list's energies can be several meV off.", "The polarisation is averaged over about 0.1 eV, and is negative since it favours the minority spin.", "The magnetic order is undecided, since the lowest states are too close to rank with confidence. One of them has no moments, and the values are for another. DFT often gives a metal weak moments that the real one lacks, so this one's may not be real.", "This is the lowest state found from eight collinear starts. The list's distances and energies, per magnetic atom, are from rougher runs with fewer k-points, on the structure relaxed from parallel spins. With the full k-points, and relaxed only where that promised a gain, the best other state lies 1.3 meV per magnetic atom higher. The atoms that count as magnetic here are 3/10 of the Sc.", "Its states at the Fermi level have no value with spin–orbit coupling, since the ground state and the further runs with it and without it don't all have the same net moment, which may or may not be the coupling's doing."]}}